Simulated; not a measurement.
{"series": "Reactions of HfHCl3 in the gas: exchange at Hf–Cl", "what_changes": "the other molecule", "about": "These values are gathered from the members' own records, and the series may have further members that aren't given here. A pair of members is compared in the methods that have both. The methods disagree on it if two put it in opposite orders, each by more than any stated margin, and it's otherwise too close to tell if one is within that margin. Signs are counted likewise. A percentage is null where the mean size is within the margin. Agreement between methods doesn't show that they're right.", "quantities": [{"quantity": "the reaction's enthalpy at 298 K, in kJ/mol", "methods_and_checks": ["Single points in def2-TZVPD in PySCF, on ωB97X-D3(BJ) structures (or in a few cases ωB97X-V's) that the learned potential OrbMol-v2 proposed, with harmonic thermal terms. Each is one reaction of free molecules in the gas, which was listed by rule, and the pair may react faster in another way. Against measurements on small molecules, ωB97M-V missed three of our five marks. Its reaction enthalpies are off by 7 kJ/mol on average (8%) in 27 cases with no transition metal, which passed, and by 20 (24%) in 14 with one, which missed. Its 16 rates of abstraction are off threefold on average, which passed. Its 12 other rates are off twentyfold, and their changes between like cases by 106%, which missed. The worst are its only two of transition metals: Ti(NMe2)4 with NH3 is ten million times too slow, for no known reason, and Fe(CO)4 with H2, which changes spin, 20,000 times too fast. Its 20 activation energies are off by 7 kJ/mol (42%), which missed. In that order CCSD(T), which lacks that Ti case, is off by 6%, 16%, elevenfold, eightfold and 21%. Four more cases have no calculated rate. Nearly all the rates are of silanes and germanes, and none is of Mo, W, Ru, Rh or Ir, nor of an exchange between centres, a silylation, an addition to an oxo or a transfer of O."], "members": [{"member": "HfHCl3 + AlH3 → HfH2Cl2 + AlH2Cl", "note": "Its own record has doubts.", "ωB97M-V": 44.9, "PW6B95-D3(BJ)": 48.9, "PBE0-D3(BJ)": 48.9, "r²SCAN-D4": 50.2}, {"member": "HfHCl3 + BH3 → HfH2Cl2 + BH2Cl", "note": "Its own record has doubts.", "ωB97M-V": 109.2, "PW6B95-D3(BJ)": 110.6, "PBE0-D3(BJ)": 109.1, "r²SCAN-D4": 114.2}, {"member": "HfHCl3 + H2 → HfH2Cl2 + HCl", "ωB97M-V": 195.7, "PW6B95-D3(BJ)": 202.3, "PBE0-D3(BJ)": 198.4, "r²SCAN-D4": 209.2}, {"member": "HfHCl3 + SiH4 → HfH2Cl2 + SiH3Cl", "ωB97M-V": 121.2, "PW6B95-D3(BJ)": 126.2, "PBE0-D3(BJ)": 125.3, "r²SCAN-D4": 130.3}], "agreement": {"margin": 4.0, "all methods": {"on_each_member's_sign": {"agree": 4, "disagree": 0}, "on_each_pair's_order": {"agree": 6, "disagree": 0}}, "PW6B95-D3(BJ) against ωB97M-V": {"on_each_member's_sign": {"agree": 4, "disagree": 0}, "on_each_pair's_order": {"agree": 6, "disagree": 0}, "mean_difference": 4.25, "mean_absolute_difference_as_percent_of_the_mean_size": 3.6, "mean_absolute_difference_in_changes_between_members_as_percent_of_their_mean_size": 3.6}, "PBE0-D3(BJ) against ωB97M-V": {"on_each_member's_sign": {"agree": 4, "disagree": 0}, "on_each_pair's_order": {"agree": 6, "disagree": 0}, "mean_difference": 2.68, "mean_absolute_difference_as_percent_of_the_mean_size": 2.3, "mean_absolute_difference_in_changes_between_members_as_percent_of_their_mean_size": 3.0}, "r²SCAN-D4 against ωB97M-V": {"on_each_member's_sign": {"agree": 4, "disagree": 0}, "on_each_pair's_order": {"agree": 6, "disagree": 0}, "mean_difference": 8.23, "mean_absolute_difference_as_percent_of_the_mean_size": 7.0, "mean_absolute_difference_in_changes_between_members_as_percent_of_their_mean_size": 6.3}}}]}